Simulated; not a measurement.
{"series": "Wet etching by HF₂⁻, with 3 further water molecules: Si–H, with SiH₃ or GeH₃ on the centre", "what_changes": "the number of GeH₃ groups on the centre", "about": "These values are gathered from the members' own records, and the series may have further members that aren't given here. A pair of members is compared in the methods that have both. The methods disagree on it if two put it in opposite orders, each by more than any stated margin, and it's otherwise too close to tell if one is within that margin. Signs are counted likewise. A percentage is null where the mean size is within the margin. Agreement between methods doesn't show that they're right.", "quantities": [{"quantity": "the free-energy barrier at 25 °C, in kJ/mol, as the largest rise from the separate reactants, their complex or an intermediate", "methods_and_checks": ["Each cluster is a free molecule, whose name gives the bond that breaks after a dash, or as atoms 1 and 2 of its SMILES, and one step's rate isn't a film's etch rate. The functionals' values are def2-TZVPD single points by PySCF 2.15.1, in SMD water unless another continuum is named, on B3LYP-D4's structures, which a learned potential proposed, and with B3LYP-D4's vibrations. Any CCSD(T) is Psi4 1.11's DLPNO, with MP2's correction to the basis limit and ωB97M-V's solvation. The separate reactants are the cluster alone, and the etchant with its waters, each at 1 mol/L but for water, which is pure. Every method's barrier is along the path whose top is the lowest found by ωB97M-V, though it may start from a minimum beside that path, and every method's highest free energy is on that same path, which needn't be the lowest by the other methods. These calculations missed their check against measurements. ωB97M-V's barriers are 13 kJ/mol (17%) off on average for molecules in water, and order 49 of 53 clearly different pairs rightly, but its differences are about as far off as the measured ones are large. Against films' etch rates it's 27 kJ/mol (30%) off for Si, Ge and their compounds, and 44 (54%) too low for metals' oxides. It orders only 24 of 35 clear pairs of films rightly, and wrongly makes nitride faster than silica in dilute HF, and Ge slower than Si in H₂O₂."], "members": [{"member": "Si(SiH₃)₃–H", "note": "Associative.", "ωB97M-V": 93.2, "PBE0-D3(BJ)": 92.4, "r²SCAN-D4": 82.2, "LC-ωPBE-D3(BJ)": 98.9, "CCSD(T)": 108.0, "ωB97M-V in C-PCM": 96.6}, {"member": "Si(GeH₃)(SiH₃)₂–H", "note": "Direct.", "ωB97M-V": 86.8, "PBE0-D3(BJ)": 98.5, "r²SCAN-D4": 92.0, "LC-ωPBE-D3(BJ)": 92.3, "ωB97M-V in C-PCM": 102.1}, {"member": "Si(GeH₃)₂(SiH₃)–H", "note": "Associative.", "ωB97M-V": 96.3, "PBE0-D3(BJ)": 97.6, "r²SCAN-D4": 84.1, "LC-ωPBE-D3(BJ)": 104.1, "ωB97M-V in C-PCM": 94.1}, {"member": "Si(GeH₃)₃–H", "note": "Associative.", "ωB97M-V": 99.6, "PBE0-D3(BJ)": 100.2, "r²SCAN-D4": 86.5, "LC-ωPBE-D3(BJ)": 106.9, "ωB97M-V in C-PCM": 97.7}], "agreement": {"margin": 4.0, "all methods": {"on_each_member's_sign": {"agree": 4, "disagree": 0}, "on_each_pair's_order": {"agree": 0, "disagree": 3, "too_close_to_tell": 3}}, "PBE0-D3(BJ) against ωB97M-V": {"on_each_member's_sign": {"agree": 4, "disagree": 0}, "on_each_pair's_order": {"agree": 1, "disagree": 1, "too_close_to_tell": 4}, "mean_difference": 3.2, "mean_absolute_difference_as_percent_of_the_mean_size": 3.8, "mean_absolute_difference_in_changes_between_members_as_percent_of_their_mean_size": 92.0}, "r²SCAN-D4 against ωB97M-V": {"on_each_member's_sign": {"agree": 4, "disagree": 0}, "on_each_pair's_order": {"agree": 1, "disagree": 3, "too_close_to_tell": 2}, "mean_difference": -7.77, "mean_absolute_difference_as_percent_of_the_mean_size": 11.0, "mean_absolute_difference_in_changes_between_members_as_percent_of_their_mean_size": 135.2}, "LC-ωPBE-D3(BJ) against ωB97M-V": {"on_each_member's_sign": {"agree": 4, "disagree": 0}, "on_each_pair's_order": {"agree": 4, "disagree": 0, "too_close_to_tell": 2}, "mean_difference": 6.58, "mean_absolute_difference_as_percent_of_the_mean_size": 7.0, "mean_absolute_difference_in_changes_between_members_as_percent_of_their_mean_size": 20.5}, "ωB97M-V in C-PCM against ωB97M-V": {"on_each_member's_sign": {"agree": 4, "disagree": 0}, "on_each_pair's_order": {"agree": 0, "disagree": 3, "too_close_to_tell": 3}, "mean_difference": 3.65, "mean_absolute_difference_as_percent_of_the_mean_size": 6.1, "mean_absolute_difference_in_changes_between_members_as_percent_of_their_mean_size": 139.3}}}, {"quantity": "the path's highest free energy above the separate reactants at 25 °C, in kJ/mol", "methods_and_checks": ["Each cluster is a free molecule, whose name gives the bond that breaks after a dash, or as atoms 1 and 2 of its SMILES, and one step's rate isn't a film's etch rate. The functionals' values are def2-TZVPD single points by PySCF 2.15.1, in SMD water unless another continuum is named, on B3LYP-D4's structures, which a learned potential proposed, and with B3LYP-D4's vibrations. Any CCSD(T) is Psi4 1.11's DLPNO, with MP2's correction to the basis limit and ωB97M-V's solvation. The separate reactants are the cluster alone, and the etchant with its waters, each at 1 mol/L but for water, which is pure. Every method's barrier is along the path whose top is the lowest found by ωB97M-V, though it may start from a minimum beside that path, and every method's highest free energy is on that same path, which needn't be the lowest by the other methods. These calculations missed their check against measurements. ωB97M-V's barriers are 13 kJ/mol (17%) off on average for molecules in water, and order 49 of 53 clearly different pairs rightly, but its differences are about as far off as the measured ones are large. Against films' etch rates it's 27 kJ/mol (30%) off for Si, Ge and their compounds, and 44 (54%) too low for metals' oxides. It orders only 24 of 35 clear pairs of films rightly, and wrongly makes nitride faster than silica in dilute HF, and Ge slower than Si in H₂O₂."], "members": [{"member": "Si(SiH₃)₃–H", "ωB97M-V": 93.2, "PBE0-D3(BJ)": 92.4, "r²SCAN-D4": 82.2, "LC-ωPBE-D3(BJ)": 98.9, "CCSD(T)": 108.0, "ωB97M-V in C-PCM": 96.6}, {"member": "Si(GeH₃)(SiH₃)₂–H", "ωB97M-V": 86.8, "PBE0-D3(BJ)": 98.5, "r²SCAN-D4": 92.0, "LC-ωPBE-D3(BJ)": 92.3, "ωB97M-V in C-PCM": 102.1}, {"member": "Si(GeH₃)₂(SiH₃)–H", "ωB97M-V": 96.3, "PBE0-D3(BJ)": 97.6, "r²SCAN-D4": 84.1, "LC-ωPBE-D3(BJ)": 104.1, "ωB97M-V in C-PCM": 94.1}, {"member": "Si(GeH₃)₃–H", "ωB97M-V": 99.6, "PBE0-D3(BJ)": 100.2, "r²SCAN-D4": 86.5, "LC-ωPBE-D3(BJ)": 106.9, "ωB97M-V in C-PCM": 97.7}], "agreement": {"margin": 4.0, "all methods": {"on_each_member's_sign": {"agree": 4, "disagree": 0}, "on_each_pair's_order": {"agree": 0, "disagree": 3, "too_close_to_tell": 3}}, "PBE0-D3(BJ) against ωB97M-V": {"on_each_member's_sign": {"agree": 4, "disagree": 0}, "on_each_pair's_order": {"agree": 1, "disagree": 1, "too_close_to_tell": 4}, "mean_difference": 3.2, "mean_absolute_difference_as_percent_of_the_mean_size": 3.8, "mean_absolute_difference_in_changes_between_members_as_percent_of_their_mean_size": 92.0}, "r²SCAN-D4 against ωB97M-V": {"on_each_member's_sign": {"agree": 4, "disagree": 0}, "on_each_pair's_order": {"agree": 1, "disagree": 3, "too_close_to_tell": 2}, "mean_difference": -7.77, "mean_absolute_difference_as_percent_of_the_mean_size": 11.0, "mean_absolute_difference_in_changes_between_members_as_percent_of_their_mean_size": 135.2}, "LC-ωPBE-D3(BJ) against ωB97M-V": {"on_each_member's_sign": {"agree": 4, "disagree": 0}, "on_each_pair's_order": {"agree": 4, "disagree": 0, "too_close_to_tell": 2}, "mean_difference": 6.58, "mean_absolute_difference_as_percent_of_the_mean_size": 7.0, "mean_absolute_difference_in_changes_between_members_as_percent_of_their_mean_size": 20.5}, "ωB97M-V in C-PCM against ωB97M-V": {"on_each_member's_sign": {"agree": 4, "disagree": 0}, "on_each_pair's_order": {"agree": 0, "disagree": 3, "too_close_to_tell": 3}, "mean_difference": 3.65, "mean_absolute_difference_as_percent_of_the_mean_size": 6.1, "mean_absolute_difference_in_changes_between_members_as_percent_of_their_mean_size": 139.3}}}]}